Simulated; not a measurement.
{"property": "ideal shear strength", "host": "ZnGa2O4", "host_structure": "spinel", "load": "shear on (1 1 1) along [1 -1 0]", "series": ["Ideal strengths of spinel ZnGa2O4", "The ideal strength of spinel crystals in shear on (1 1 1) along [1 -1 0]"], "definition": "The crystal's (1 1 1) planes, whose normal is z, are sheared evenly towards [1 -1 0], which is x, with its atoms and the other five stresses relaxed. The ideal strength is the first peak of the true stress against the engineering strain, along a path that keeps the cell's periodicity and the symmetry that the load leaves. It is an upper bound for a crystal with no defects, and real ones usually fail far below it.", "method": "r²SCAN, PBEsol and RPBE each relaxed the crystal and followed its own path, in VASP 6.6.1 (a patched build), in a cell of 14 atoms with 128 k-points and Gaussian smearing of 0.07 eV. All values are from plane waves to 600 eV and the PAW datasets Zn_GW, Ga_h and O_GW_new. Stresses were corrected for the basis's Pulay stress. An optimiser of ours relaxed whatever the load's symmetry leaves free, until what was left should change the stress by about 1% or 0.02 GPa, though a point, even the peak, can be some 6% high where the crystal is about to give way. The highest point was then nudged, within that symmetry, and relaxed again more tightly. A fall of under 2% or 0.03 GPa isn't counted as a peak. The peak is the highest calculated point, so its strain can be off by half a step, and its stress can be about 2% low. HSE06 is a single point at r²SCAN's peak, on 27 k-points. Its stress is the slope of its energy along that path, with r²SCAN's change to the finer mesh added, so it only estimates its own peak. The runs had no spin. r²SCAN's path was tested near its highest stress, and further back if it was unstable there. The test took the phonons by finite displacements (Phonopy), at Γ alone, and long waves in every direction from the elastic constants under that stress. It misses instabilities at other wavevectors, and any that has healed by that strain. Wavevectors are in the conventional cell's reciprocal vectors. Gaps are those on the k-mesh. There is no spin–orbit coupling, zero-point motion or temperature.", "known_errors": "On the cases calculated so far, the main method missed its check against published measurements, most of them taken from abstracts or at second hand: a crystal's lowest limit in shear differed from the stress at an indenter's first pop-in by 38% (1.9 GPa) at the median of 22 crystals, and was the higher in 12, and the order was right in 83% of the pairs whose measurements differ by over 30%. In a sample of cases, a finer k-mesh with less smearing moved most peaks by under 1%, but several metals' by up to 7%. Where a curve pauses, the mesh can also decide whether that pause counts as the first peak, and so change the value severalfold. Single points in a second code, our DFT code, on the same structures gave most peak stresses within 2%, and all over 1 GPa within 6%. Where PBEsol's peak was estimated in the same way as HSE06's, as a test, it missed that functional's own by 1% at the median, but by over 10% in a few cases.", "peak_stress_GPa": {"r2SCAN": 12.9, "PBEsol": 12.2, "RPBE": 10.8, "HSE06": 13.4}, "agreement": "The methods span 2.6 GPa, or 21% of their mean size.", "strain_at_the_peak_percent": {"r2SCAN": 28.0, "PBEsol": 28.0, "RPBE": 28.0}, "how_the_path_ends": {"r2SCAN, PBEsol and RPBE": "The stress passes through a smooth peak."}, "earlier_instability": "In r²SCAN no tested phonon or long wave is clearly unstable at a strain of 24.5%, where the stress is 97% of its highest.", "peak_stress_over_modulus_under_this_load_r2SCAN": 0.195, "unstrained_crystal": {"space_group": "Fd-3m (227)", "conventional_cell_to_which_the_indices_refer": {"r2SCAN": {"a_ang": 8.342}, "PBEsol": {"a_ang": 8.348}, "RPBE": {"a_ang": 8.535}}, "modulus_under_this_load_from_the_elastic_constants_r2SCAN_GPa": 66, "the_same_from_a_parabola_through_the_path's_first_three_points_r2SCAN_GPa": 66, "structure_r2SCAN": {"cell_ang": [[-2.949, -1.703, 4.816], [2.949, -1.703, 4.816], [0.0, 3.406, 4.816]], "atoms_ang": ["Zn 0.000 0.000 0.000", "Zn 0.000 0.000 3.612", "Ga 0.000 0.000 9.031", "Ga 0.000 -1.703 6.622", "Ga -1.475 0.851 6.622", "Ga 1.475 0.851 6.622", "O 0.000 0.000 5.585", "O 0.000 1.546 7.771", "O 1.339 -0.773 7.771", "O -1.339 -0.773 7.771", "O 0.000 -1.546 10.290", "O 0.000 0.000 12.476", "O -1.339 0.773 10.290", "O 1.339 0.773 10.290"]}}, "path_r2SCAN": {"columns": ["strain_percent", "stress_GPa", "energy_meV_per_atom", "volume_change_percent", "strain_along_z_percent", "the_Ga–O_bond_that_stretches_most_ang", "gap_eV"], "rows": ["0.0 | 0.0 | 0.0 | 0.0 | 0.0 | 1.994 | 3.18", "1.4 | 0.93 | 0.4 | 0.0 | 0.0 | 2.002 | 3.16", "3.5 | 2.32 | 2.6 | 0.0 | 0.0 | 2.013 | 3.13", "7.0 | 4.56 | 10.5 | 0.0 | 0.1 | 2.034 | 3.09", "10.5 | 6.69 | 23.4 | -0.1 | 0.1 | 2.057 | 3.03", "14.0 | 8.6 | 41.1 | -0.2 | 0.2 | 2.08 | 2.9", "17.5 | 10.3 | 63.0 | -0.3 | 0.3 | 2.106 | 2.79", "21.0 | 11.6 | 88.7 | -0.5 | 0.3 | 2.135 | 2.7", "24.5 | 12.5 | 117.0 | -0.8 | 0.4 | 2.166 | 2.65", "28.0 | 12.9 | 146.8 | -1.0 | 0.6 | 2.202 | 2.64", "31.5 | 12.7 | 176.7 | -1.2 | 0.8 | 2.244 | 2.64", "35.0 | 12.4 | 204.9 | -1.0 | 1.3 | 2.302 | 2.65"]}, "tests_of_stability_r2SCAN": {"columns": ["strain_percent", "lowest_phonon", "stiffness_of_the_softest_long_wave_GPa"], "rows": ["24.5 | 0.89 THz at Γ | 15.4"]}, "path_PBEsol_strain_percent_and_stress_GPa": "0.0 0.0; 1.4 0.89; 3.5 2.21; 7.0 4.36; 10.5 6.39; 14.0 8.24; 17.5 9.84; 21.0 11.1; 24.5 11.9; 28.0 12.2; 31.5 12.0; 35.0 11.5", "path_RPBE_strain_percent_and_stress_GPa": "0.0 0.0; 1.4 0.78; 3.5 1.94; 7.0 3.81; 10.5 5.59; 14.0 7.2; 17.5 8.6; 21.0 9.73; 24.5 10.5; 28.0 10.8; 31.5 10.6; 35.0 9.81", "at_the_highest_stress_r2SCAN": {"space_group": "P-1 (2)", "stresses_xx_yy_zz_yz_xz_xy_GPa_tension_positive": [0.0, 0.01, 0.01, -0.01, 12.9, -0.01], "bonds_in_the_cell_with_their_lengths_unstrained_and_here_ang": ["2 Ga–O: 1.99 to 2.20", "2 Ga–O: 1.99 to 2.16", "4 Zn–O: 1.97 to 2.09", "2 Ga–O: 1.99 to 2.11", "2 Ga–O: 1.99 to 2.09", "2 Ga–O: 1.99 to 2.05", "2 Ga–O: 1.99 to 2.04", "5 more sets", "2 Ga–O: 1.99 to 1.91", "2 Ga–O: 1.99 to 1.88", "2 Ga–O: 1.99 to 1.87"], "structure": {"cell_ang": [[-1.654, -2.072, 4.846], [4.088, -2.072, 4.846], [1.611, 3.09, 4.846]], "atoms_ang": ["Zn 0.090 0.000 -0.079", "Zn 0.922 -0.263 3.714", "Ga 2.529 -0.658 9.086", "Ga 1.723 -2.203 6.663", "Ga 0.484 0.378 6.663", "Ga 3.355 0.378 6.663", "O 1.773 -0.491 5.613", "O 2.089 0.996 7.977", "O 3.416 -1.375 7.606", "O 0.723 -1.200 7.948", "O 2.968 -2.312 10.195", "O 3.284 -0.825 12.559", "O 1.641 0.059 10.566", "O 4.334 -0.116 10.224"]}}, "gaps_there_on_HSE06's_mesh_eV": {"HSE06": 3.81, "r2SCAN": 2.64}, "run_times": ["r²SCAN relaxation of the crystal, in VASP (14 atoms): 299 s on 32 vCPUs (AMD EPYC).", "r²SCAN relaxations along the path, in VASP, 3 runs (14 atoms): 1,221 to 1,478 s each on 32 vCPUs (AMD EPYC).", "HSE06 single point at the peak, in VASP (14 atoms): 2,723 s on 32 vCPUs (AMD EPYC).", "r²SCAN single point at the peak, in VASP (14 atoms): 560 s on 32 vCPUs (AMD EPYC).", "r²SCAN phonons and stiffness of the unstrained crystal, in VASP (14 atoms): 2,085 s on 32 vCPUs (AMD EPYC).", "r²SCAN phonons and stiffness of the strained crystal, in VASP (14 atoms): 11,135 s on 32 vCPUs (AMD EPYC).", "PBEsol relaxation of the crystal, in VASP (14 atoms): 38 s on 32 vCPUs (AMD EPYC).", "PBEsol relaxations along the path, in VASP (14 atoms): 1,331 s on 32 vCPUs (AMD EPYC).", "RPBE relaxation of the crystal, in VASP (14 atoms): 52 s on 32 vCPUs (AMD EPYC).", "RPBE relaxations along the path, in VASP (14 atoms): 1,342 s on 32 vCPUs (AMD EPYC)."]}